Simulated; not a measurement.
{"material": "Pnma InSbS₃(001) on Ia-3 Pr₂O₃(110)", "family": "junctions of semiconductors and insulators", "design": {"substrate": "Pr2O3 Ia-3", "film": "InSbS3", "fit": 1}, "method": "One abrupt interface between two stoichiometric slabs in vacuum, at 0 K, with the film strained to the substrate. Indices are on the axes of each space group's standard setting. Each crystal was relaxed beforehand in r²SCAN+rVV10 in VASP. The learned potential PET-MAD ranked its faces and endings, and with D3 chose the arrangement, and but for magnetic metals and some other magnets set the film's thinning and inner displacements and each slab's far face, which DFT holds as they are. r²SCAN+rVV10 in our DFT code (PAW, 480 eV, dipole correction) relaxed up to 6 Å on each side of the interface, and the same atoms of each slab alone, for up to three pairs of endings. The values are those of the pair with the highest work of separation less the cost of its two cuts, which is the potential's less what the bare slabs gain in DFT. Band edges are those of the unstrained bulk crystals in HSE06, plus any spin–orbit shift from r²SCAN in VASP, lined up by the atoms' potentials in each slab's middle, and followed to the interface along any field there.", "check_against_measurements": {"summary": "The valence offsets were compared with published measurements on 103 pairs, whatever face was measured, and the conduction offsets on 40, many of them derived from measured gaps. They were 0.91 and 0.93 eV off (root mean square). Half of the valence offsets were within 0.38 eV, but 19 missed by over 1 eV, and the worst by 3.9 eV. Sorted afterwards, those with a face that is said to be made neutral by a partly filled plane, or with a warning of a field, did no better than predicting no change, and those with a gap of over 6 eV were about 1.2 eV off. The work and the dipole are unchecked. About a fifth of the library was added after this comparison: most of its magnets, ordered alloys and semimetals, every crystal of over 24 atoms, and those with Pr, Nd or a noble gas.", "properties": {"valence offset": {"bar": "missed, with a mean error in a change of 0.92 eV, against a bar of 0.35 and 1.76 for predicting no change", "least_change_taken_as_resolved": "0.95 eV"}, "conduction offset": {"bar": "missed, with a mean error in a change of 0.70 eV, against a bar of 0.35 and 1.42 for predicting no change", "least_change_taken_as_resolved": "0.95 eV"}}}, "warnings": ["The 4f electrons of Pr are held in the core, as for a trivalent atom, by pslibrary's PAW files with an added f projector that was set by agreement with VASP.", "Only those faces of Pr₂O₃ that have small cells were tried, so it may have one of lower energy.", "In real Pr₂O₃, 4f levels can lie inside this gap, which may then be narrower by over 1 eV, with a higher valence edge, and neither code has them.", "Nothing tests how far the two crystals would react in time, or whether this interface could be grown. Other faces, endings or oxygen contents can give very different values."], "substrate": {"formula": "Pr2O3", "space_group": "Ia-3", "lattice_lengths_A": [11.216, 11.216, 11.216], "face": "(110)", "cells_in_the_ending": 1, "outer_planes_before_relaxing": "Pr₃O₃, PrO₃ at 0.4 Å, PrO₃ at 2.0 Å, Pr₃O₂ at 2.3 Å", "on_the_relaxed_bare_face": "each element's outermost atom lies at a depth of 0.0 Å for Pr and 0.0 Å for O", "hse06_gap_eV": 5.04, "r2scan_rvv10_gap_without_spin_orbit_coupling_eV": 4.01, "spin_orbit_coupling_included": true, "bare_ionisation_energy_eV": 5.37, "bare_electron_affinity_eV": 0.33}, "film": {"formula": "InSbS3", "space_group": "Pnma", "lattice_lengths_A": [9.315, 3.827, 13.332], "face": "(001)", "cells_in_the_ending": 1, "outer_planes_before_relaxing": "S, Sb at 0.8 Å, S at 1.2 Å, In at 2.2 Å", "on_the_relaxed_bare_face": "each element's outermost atom lies at a depth of 0.0 Å for S, 0.9 Å for Sb and 1.9 Å for In", "note": "The lattice lengths are the unstrained crystal's, and the bare levels the strained film's.", "hse06_gap_eV": 2.15, "r2scan_rvv10_gap_without_spin_orbit_coupling_eV": 1.7, "spin_orbit_coupling_included": true, "bare_ionisation_energy_eV": 6.53, "bare_electron_affinity_eV": 4.38}, "fit": "5 cells of InSbS₃(001) on 2 of Pr₂O₃(110), with [110] along [1-1-1], in 177.9 Å² and 350 atoms; the film is strained by +3.8% and −3.9% in the plane and +0.5% along its normal", "values": {"valence_offset_eV": 0.57, "conduction_offset_eV": -2.32, "work_of_separation_J_per_m2": 0.56, "shortest_distance_across_A": 1.99, "interface_dipole_eV": 1.72, "alignment": "straddling (type I), with the lower conduction edge in InSbS₃ and the higher valence edge in InSbS₃"}, "standard_errors": {"work_of_separation_J_per_m2": 0.04, "valence_offset_eV": 0.23, "conduction_offset_eV": 0.23, "interface_dipole_eV": 0.33, "shortest_distance_across_A": 0.02}, "definitions": {"valence_offset_eV": "The film's valence edge less the substrate's.", "conduction_offset_eV": "The film's conduction edge less the substrate's.", "work_of_separation_J_per_m2": "The energy to part the interface into two relaxed slabs, with the film still strained.", "shortest_distance_across_A": "The shortest distance between an atom of the substrate and one of the film.", "interface_dipole_eV": "How far joining raises the film's levels against the substrate's, from where a common vacuum level puts them.", "standard_errors": "Rough allowances for tied endings, a field in a slab, charge in r²SCAN's bands or a semimetal's gap on the k-mesh. They aren't statistical, and leave out the method's own error."}, "search": ["the learned potential PET-MAD, with D3's dispersion, relaxed 32 placings of 2 pairs of endings, and has a work of separation of 0.66 J/m² for this one", "Pr₂O₃ ends, before relaxing and in one cell of its face, in Pr₃O₃, PrO₃ at 0.4 Å, PrO₃ at 2.0 Å, Pr₃O₂ at 2.3 Å", "InSbS₃ ends, before relaxing and in one cell of its face, in S, Sb at 0.8 Å, S at 1.2 Å, In at 2.2 Å", "the potential has no spin, and was given La in place of Pr"], "other_endings": ["in the same DFT with Pr₂O₃ ending in PrO₃, Pr₃O₂ at 0.4 Å, O at 0.6 Å, Pr₃O₃ at 2.2 Å, which ranks 0.09 J/m² behind: valence offset +0.11 eV, conduction offset −2.78 eV, dipole +1.07 eV and work of separation 0.47 J/m², with a bare ionisation energy of 5.57 eV for Pr₂O₃ and Sb–O nearest across (its joined cell's furthest atom, of Sb, moved 0.69 Å)", "another pair of endings ties with the first, in this ranking or in the potential's alone, so its values could have come first"], "bonding": "shortest distance across 1.99 Å (Sb–O, the film's atom first); contacts within 1.17 times their covalent radii and 0.7 Å of both atoms' shortest: Sb–O 1.1 per nm² at 1.99–2.03 Å, S–Pr 4.5 per nm² at 2.86–3.58 Å, Sb–Pr 0.6 per nm² at 3.81 Å", "structure": {"cell_A": [[9.713, 0.0, 0.0], [3.238, 18.316, 0.0], [0.0, 0.0, 53.76]], "symbols": "O Pr O O Pr Pr O O Pr O Pr O O O Pr Pr O O O Pr O Pr O O Pr Pr O O Pr O Pr O O O Pr Pr O O O Pr O Pr O O Pr Pr O O Pr O Pr O O O Pr Pr O O O Pr O Pr O O Pr Pr O O Pr O Pr O O O Pr Pr O O O Pr O Pr O O Pr Pr O O Pr O Pr O O O Pr Pr O O O Pr O Pr O O Pr Pr O O Pr O Pr O O O Pr Pr O O O Pr O Pr O O Pr Pr O O Pr O Pr O O O Pr Pr O O O Pr O Pr O O Pr Pr O O Pr O Pr O O O Pr Pr O O O Pr O Pr O O Pr Pr O O Pr O Pr O O O Pr Pr O O O Pr O Pr O O Pr Pr O O Pr O Pr O O O Pr Pr O O O Pr S Sb S In S S In S Sb S S Sb S In S S In S Sb S S Sb S In S S In S Sb S S Sb S In S S In S Sb S S Sb S In S S In S Sb S S Sb S In S S In S Sb S S Sb S In S S In S Sb S S Sb S In S S In S Sb S S Sb S In S S In S Sb S S Sb S In S S In S Sb S S Sb S In S S In S Sb S S Sb S In S S In S Sb S S Sb S In S S In S Sb S S Sb S In S S In S Sb S S Sb S In S S In S Sb S", "substrate_atoms": 200, "positions_from_the_learned_potential_A": [[0.87, 4.52, 7.27], [4.69, 0.28, 7.31], [4.08, 2.52, 7.33], [7.06, 6.36, 7.46], [1.65, 2.37, 7.54], [4.91, 6.93, 7.53], [2.63, 7.42, 7.53], [9.04, 2.06, 7.79], [8.34, 4.42, 7.71], [2.56, 0.04, 7.87], [1.79, 5.71, 9.06], [5.58, 8.24, 9.24], [5.57, 0.91, 9.32], [4.28, 5.61, 9.26], [4.7, 3.24, 9.46], [7.96, 7.76, 9.36], [7.06, 3.58, 9.56], [2.22, 3.32, 9.58], [9.16, 5.71, 9.55], [7.96, 1.3, 9.68], [8.94, 9.09, 11.16], [4.68, 6.99, 11.25], [2.2, 6.82, 11.22], [9.19, 2.43, 11.39], [8.12, 4.59, 11.46], [4.86, 0.02, 11.47], [7.03, 6.74, 11.51], [4.28, 2.36, 11.68], [1.81, 2.18, 11.68], [7.28, 0.05, 11.76], [8.29, 7.88, 13.24], [7.01, 3.42, 13.31], [4.28, 5.89, 13.33], [9.18, 5.57, 13.41], [1.81, 6.0, 13.48], [8.29, 1.42, 13.48], [2.19, 3.65, 13.54], [10.6, 8.29, 13.63], [0.89, 0.88, 13.64], [4.66, 3.57, 13.71], [4.12, 9.15, 15.14], [7.9, 4.72, 15.22], [7.25, 7.11, 15.24], [4.01, 1.98, 15.36], [4.86, 6.87, 15.46], [1.62, 2.29, 15.46], [8.94, 2.6, 15.56], [2.46, 6.63, 15.68], [1.81, 9.02, 15.7], [5.59, 4.59, 15.77], [8.29, 1.01, 17.2], [2.35, 3.7, 17.28], [8.83, 5.45, 17.29], [1.05, 0.93, 17.37], [7.9, 7.74, 17.44], [4.66, 3.16, 17.44], [10.24, 8.17, 17.51], [5.43, 7.85, 17.59], [5.94, 1.16, 17.61], [1.42, 5.86, 17.68], [5.7, 4.51, 19.11], [1.42, 2.43, 19.19], [8.67, 2.24, 19.21], [2.71, 7.0, 19.33], [4.86, 0.0, 19.42], [8.09, 4.58, 19.42], [3.77, 2.15, 19.52], [7.52, 6.92, 19.64], [5.05, 6.73, 19.66], [10.49, 4.65, 19.74], [5.05, 3.32, 21.26], [10.24, 8.02, 21.25], [1.04, 1.34, 21.26], [5.95, 1.01, 21.34], [8.3, 1.42, 21.49], [1.8, 5.98, 21.46], [5.47, 8.27, 21.41], [7.4, 3.74, 21.57], [4.11, 5.48, 21.52], [7.91, 8.16, 21.65], [1.03, 4.54, 23.14], [4.72, 0.14, 23.24], [4.08, 2.51, 23.23], [7.24, 6.61, 23.29], [1.65, 2.32, 23.52], [4.83, 6.89, 23.46], [2.45, 7.15, 23.49], [8.95, 2.05, 23.69], [8.3, 4.47, 23.74], [2.37, 0.03, 23.67], [1.91, 5.53, 25.21], [5.64, 8.5, 24.96], [5.63, 0.89, 25.22], [4.28, 5.35, 25.03], [4.71, 3.18, 25.5], [7.84, 7.72, 25.32], [7.02, 3.47, 25.29], [2.3, 3.28, 25.53], [9.4, 6.1, 25.17], [7.8, 1.25, 25.64], [7.34, 13.68, 7.27], [11.17, 9.44, 7.31], [10.56, 11.68, 7.33], [3.82, 15.51, 7.46], [8.12, 11.52, 7.54], [11.38, 16.09, 7.53], [9.1, 16.58, 7.53], [5.8, 11.22, 7.79], [5.1, 13.58, 7.71], [9.03, 9.2, 7.87], [8.26, 14.87, 9.06], [12.06, 17.4, 9.24], [2.33, 10.07, 9.32], [10.76, 14.77, 9.26], [11.18, 12.4, 9.46], [4.72, 16.92, 9.36], [3.82, 12.74, 9.56], [8.69, 12.48, 9.58], [5.92, 14.87, 9.55], [4.72, 10.46, 9.68], [5.7, 18.24, 11.16], [11.16, 16.15, 11.25], [8.68, 15.98, 11.22], [5.95, 11.59, 11.39], [4.88, 13.75, 11.46], [11.33, 9.17, 11.47], [3.79, 15.9, 11.51], [10.75, 11.52, 11.68], [8.29, 11.34, 11.68], [4.04, 9.2, 11.76], [5.05, 17.03, 13.24], [3.77, 12.57, 13.31], [10.76, 15.05, 13.33], [5.94, 14.73, 13.41], [8.29, 15.16, 13.48], [5.05, 10.58, 13.48], [8.67, 12.8, 13.54], [7.36, 17.45, 13.63], [7.36, 10.03, 13.64], [11.14, 12.73, 13.71], [10.6, 18.31, 15.14], [4.66, 13.87, 15.22], [4.01, 16.26, 15.24], [10.49, 11.14, 15.36], [11.33, 16.03, 15.46], [8.09, 11.45, 15.46], [5.7, 11.75, 15.56], [8.94, 15.79, 15.68], [8.29, 18.18, 15.7], [12.07, 13.75, 15.77], [5.05, 10.17, 17.2], [8.83, 12.86, 17.28], [5.59, 14.6, 17.29], [7.52, 10.09, 17.37], [4.66, 16.9, 17.44], [11.14, 12.32, 17.44], [7.01, 17.32, 17.51], [11.91, 17.01, 17.59], [2.71, 10.32, 17.61], [7.9, 15.02, 17.68], [2.46, 13.67, 19.11], [7.9, 11.58, 19.19], [5.43, 11.4, 19.21], [9.18, 16.16, 19.33], [11.33, 9.16, 19.42], [4.86, 13.74, 19.42], [10.24, 11.31, 19.52], [4.28, 16.07, 19.64], [11.53, 15.89, 19.66], [7.25, 13.81, 19.74], [11.51, 12.46, 21.28], [7.02, 17.13, 21.22], [7.54, 10.55, 21.35], [2.7, 10.18, 21.38], [5.05, 10.59, 21.5], [8.27, 15.12, 21.46], [11.91, 17.39, 21.43], [4.15, 12.91, 21.58], [10.56, 14.61, 21.52], [4.67, 17.34, 21.59], [7.53, 13.69, 23.27], [11.19, 9.27, 23.29], [10.49, 11.67, 23.32], [3.98, 15.76, 23.25], [8.1, 11.41, 23.55], [11.29, 16.0, 23.46], [8.9, 16.29, 23.5], [5.72, 11.27, 23.7], [5.06, 13.67, 23.74], [8.82, 9.14, 23.8], [8.27, 14.8, 25.2], [12.06, 17.59, 24.99], [2.49, 10.07, 25.21], [10.59, 14.42, 25.0], [11.25, 12.33, 25.54], [4.59, 17.02, 25.18], [3.71, 12.68, 25.23], [8.58, 12.29, 25.9], [6.09, 15.37, 25.19], [4.66, 10.44, 25.67], [8.26, 16.32, 46.49], [6.25, 17.61, 45.57], [7.27, 1.17, 45.41], [9.81, 17.17, 44.6], [0.91, 0.59, 43.96], [7.51, 18.07, 43.53], [8.31, 1.57, 43.11], [10.87, 17.56, 42.27], [2.1, 1.01, 41.81], [9.73, 2.3, 41.05], [5.52, 0.47, 39.84], [10.82, 17.47, 39.05], [2.2, 1.12, 38.65], [7.39, 18.11, 37.73], [8.43, 1.66, 37.31], [9.65, 17.05, 36.87], [0.98, 0.62, 36.45], [6.18, 17.6, 35.53], [7.26, 1.24, 35.12], [12.56, 18.25, 34.34], [8.36, 16.42, 33.15], [6.27, 17.71, 32.68], [7.14, 1.1, 31.9], [9.7, 17.07, 31.01], [0.91, 0.76, 30.82], [7.35, 17.98, 30.23], [8.34, 1.62, 29.72], [10.81, 17.64, 28.72], [2.17, 1.29, 28.77], [9.82, 2.37, 27.76], [9.56, 12.66, 46.49], [7.54, 13.95, 45.57], [11.8, 15.82, 45.41], [11.11, 13.51, 44.6], [5.45, 15.24, 43.96], [8.81, 14.4, 43.53], [3.13, 16.22, 43.11], [12.16, 13.9, 42.27], [6.64, 15.67, 41.81], [4.55, 16.95, 41.05], [10.05, 15.12, 39.84], [12.12, 13.81, 39.05], [6.73, 15.77, 38.65], [8.69, 14.44, 37.73], [3.25, 16.31, 37.31], [10.95, 13.39, 36.87], [5.52, 15.27, 36.45], [7.47, 13.94, 35.53], [11.79, 15.89, 35.12], [4.15, 14.58, 34.34], [9.65, 12.75, 33.15], [7.57, 13.99, 32.42], [11.74, 15.82, 31.83], [11.05, 13.46, 31.08], [5.31, 15.08, 30.63], [8.74, 14.53, 30.23], [2.94, 16.07, 29.5], [12.12, 13.75, 28.71], [6.74, 15.83, 28.83], [4.66, 17.19, 28.06], [10.86, 8.99, 46.49], [8.84, 10.28, 45.57], [3.38, 12.16, 45.41], [2.69, 9.84, 44.6], [6.74, 11.58, 43.96], [10.1, 10.74, 43.53], [4.42, 12.56, 43.11], [3.75, 10.23, 42.27], [7.93, 12.0, 41.81], [5.84, 13.29, 41.05], [11.35, 11.46, 39.84], [3.7, 10.15, 39.05], [8.03, 12.11, 38.65], [9.98, 10.78, 37.73], [4.55, 12.65, 37.31], [2.53, 9.73, 36.87], [6.81, 11.61, 36.45], [8.77, 10.28, 35.53], [3.37, 12.23, 35.12], [5.44, 10.92, 34.34], [10.95, 9.09, 33.15], [8.71, 10.38, 32.31], [3.34, 12.21, 31.92], [2.65, 9.93, 31.15], [6.78, 11.52, 30.66], [10.1, 10.76, 30.21], [4.62, 12.61, 29.67], [3.76, 10.3, 28.79], [8.12, 12.09, 27.86], [5.98, 13.21, 27.51], [2.44, 5.33, 46.49], [10.13, 6.62, 45.57], [4.68, 8.5, 45.41], [3.98, 6.18, 44.6], [8.04, 7.91, 43.96], [1.68, 7.08, 43.53], [5.72, 8.9, 43.11], [5.04, 6.57, 42.27], [9.23, 8.34, 41.81], [7.14, 9.62, 41.05], [2.93, 7.79, 39.84], [5.0, 6.48, 39.05], [9.32, 8.44, 38.65], [1.57, 7.12, 37.73], [5.84, 8.99, 37.31], [3.83, 6.06, 36.87], [8.11, 7.94, 36.45], [10.06, 6.61, 35.53], [4.67, 8.56, 35.12], [6.74, 7.26, 34.34], [2.53, 5.43, 33.15], [10.16, 6.76, 32.74], [4.57, 8.53, 31.95], [3.9, 6.26, 31.1], [7.96, 8.05, 30.8], [1.47, 7.02, 30.27], [5.81, 9.13, 29.77], [4.89, 6.74, 28.78], [9.41, 8.48, 28.91], [7.29, 9.72, 27.6], [3.73, 1.67, 46.49], [1.71, 2.96, 45.57], [5.97, 4.83, 45.41], [5.28, 2.52, 44.6], [9.33, 4.25, 43.96], [2.98, 3.41, 43.53], [7.01, 5.23, 43.11], [6.34, 2.91, 42.27], [10.52, 4.68, 41.81], [8.43, 5.96, 41.05], [4.22, 4.13, 39.84], [6.29, 2.82, 39.05], [0.91, 4.78, 38.65], [2.86, 3.45, 37.73], [7.14, 5.32, 37.31], [5.12, 2.4, 36.87], [9.4, 4.28, 36.45], [1.64, 2.95, 35.53], [5.96, 4.9, 35.12], [8.03, 3.59, 34.34], [3.82, 1.77, 33.15], [1.59, 3.01, 32.36], [5.89, 4.85, 31.85], [5.22, 2.51, 31.13], [9.19, 4.14, 30.75], [2.89, 3.52, 30.24], [6.71, 5.19, 29.5], [6.17, 2.82, 28.75], [10.48, 4.84, 28.81], [8.43, 6.06, 27.97]], "relaxed_positions_A": [[0.87, 4.52, 7.27], [4.69, 0.28, 7.31], [4.08, 2.52, 7.33], [7.06, 6.36, 7.46], [1.65, 2.37, 7.54], [4.91, 6.93, 7.53], [2.63, 7.42, 7.53], [9.04, 2.06, 7.79], [8.34, 4.42, 7.71], [2.56, 0.04, 7.87], [1.79, 5.71, 9.06], [5.58, 8.24, 9.24], [5.57, 0.91, 9.32], [4.28, 5.61, 9.26], [4.7, 3.24, 9.46], [7.96, 7.76, 9.36], [7.06, 3.58, 9.56], [2.22, 3.32, 9.58], [9.16, 5.71, 9.55], [7.96, 1.3, 9.68], [8.94, 9.09, 11.16], [4.68, 6.99, 11.25], [2.2, 6.82, 11.22], [9.19, 2.43, 11.39], [8.12, 4.59, 11.46], [4.86, 0.02, 11.47], [7.03, 6.74, 11.51], [4.28, 2.36, 11.68], [1.81, 2.18, 11.68], [7.28, 0.05, 11.76], [8.29, 7.88, 13.24], [7.01, 3.42, 13.31], [4.28, 5.89, 13.33], [9.18, 5.57, 13.41], [1.81, 6.0, 13.48], [8.29, 1.42, 13.48], [2.19, 3.65, 13.54], [10.6, 8.29, 13.63], [0.89, 0.88, 13.64], [4.66, 3.57, 13.71], [4.12, 9.15, 15.14], [7.9, 4.72, 15.22], [7.25, 7.11, 15.24], [4.01, 1.98, 15.36], [4.86, 6.87, 15.46], [1.62, 2.29, 15.46], [8.94, 2.6, 15.56], [2.46, 6.63, 15.68], [1.81, 9.02, 15.7], [5.59, 4.59, 15.77], [8.29, 1.01, 17.2], [2.35, 3.7, 17.28], [8.83, 5.45, 17.29], [1.05, 0.93, 17.37], [7.9, 7.74, 17.44], [4.66, 3.16, 17.44], [10.24, 8.17, 17.51], [5.43, 7.85, 17.59], [5.94, 1.16, 17.61], [1.42, 5.86, 17.68], [5.7, 4.51, 19.11], [1.42, 2.43, 19.19], [8.67, 2.24, 19.21], [2.71, 7.0, 19.33], [4.86, 0.0, 19.42], [8.09, 4.58, 19.42], [3.77, 2.15, 19.52], [7.52, 6.92, 19.64], [5.05, 6.73, 19.66], [10.49, 4.65, 19.74], [5.07, 3.32, 21.19], [10.23, 8.02, 21.24], [1.06, 1.31, 21.26], [5.97, 0.99, 21.33], [8.31, 1.45, 21.44], [1.83, 6.01, 21.39], [5.46, 8.27, 21.4], [7.4, 3.75, 21.58], [4.12, 5.47, 21.52], [7.9, 8.15, 21.62], [1.01, 4.56, 23.1], [4.7, 0.18, 23.16], [4.04, 2.52, 23.18], [7.27, 6.6, 23.29], [1.65, 2.33, 23.46], [4.83, 6.88, 23.42], [2.47, 7.19, 23.44], [8.96, 2.07, 23.65], [8.32, 4.48, 23.72], [2.38, 0.03, 23.68], [1.92, 5.51, 25.05], [5.62, 8.48, 24.93], [5.64, 0.88, 25.14], [4.29, 5.34, 24.99], [4.68, 3.14, 25.39], [7.83, 7.73, 25.25], [7.0, 3.49, 25.27], [2.27, 3.24, 25.53], [9.39, 6.04, 25.27], [7.78, 1.31, 25.54], [7.34, 13.68, 7.27], [11.17, 9.44, 7.31], [10.56, 11.68, 7.33], [3.82, 15.51, 7.46], [8.12, 11.52, 7.54], [11.38, 16.09, 7.53], [9.1, 16.58, 7.53], [5.8, 11.22, 7.79], [5.1, 13.58, 7.71], [9.03, 9.2, 7.87], [8.26, 14.87, 9.06], [12.06, 17.4, 9.24], [2.33, 10.07, 9.32], [10.76, 14.77, 9.26], [11.18, 12.4, 9.46], [4.72, 16.92, 9.36], [3.82, 12.74, 9.56], [8.69, 12.48, 9.58], [5.92, 14.87, 9.55], [4.72, 10.46, 9.68], [5.7, 18.24, 11.16], [11.16, 16.15, 11.25], [8.68, 15.98, 11.22], [5.95, 11.59, 11.39], [4.88, 13.75, 11.46], [11.33, 9.17, 11.47], [3.79, 15.9, 11.51], [10.75, 11.52, 11.68], [8.29, 11.34, 11.68], [4.04, 9.2, 11.76], [5.05, 17.03, 13.24], [3.77, 12.57, 13.31], [10.76, 15.05, 13.33], [5.94, 14.73, 13.41], [8.29, 15.16, 13.48], [5.05, 10.58, 13.48], [8.67, 12.8, 13.54], [7.36, 17.45, 13.63], [7.36, 10.03, 13.64], [11.14, 12.73, 13.71], [10.6, 18.31, 15.14], [4.66, 13.87, 15.22], [4.01, 16.26, 15.24], [10.49, 11.14, 15.36], [11.33, 16.03, 15.46], [8.09, 11.45, 15.46], [5.7, 11.75, 15.56], [8.94, 15.79, 15.68], [8.29, 18.18, 15.7], [12.07, 13.75, 15.77], [5.05, 10.17, 17.2], [8.83, 12.86, 17.28], [5.59, 14.6, 17.29], [7.52, 10.09, 17.37], [4.66, 16.9, 17.44], [11.14, 12.32, 17.44], [7.01, 17.32, 17.51], [11.91, 17.01, 17.59], [2.71, 10.32, 17.61], [7.9, 15.02, 17.68], [2.46, 13.67, 19.11], [7.9, 11.58, 19.19], [5.43, 11.4, 19.21], [9.18, 16.16, 19.33], [11.33, 9.16, 19.42], [4.86, 13.74, 19.42], [10.24, 11.31, 19.52], [4.28, 16.07, 19.64], [11.53, 15.89, 19.66], [7.25, 13.81, 19.74], [11.5, 12.45, 21.2], [7.01, 17.13, 21.22], [7.55, 10.53, 21.33], [2.7, 10.17, 21.37], [5.04, 10.56, 21.43], [8.29, 15.16, 21.38], [11.93, 17.38, 21.45], [4.13, 12.9, 21.59], [10.58, 14.61, 21.53], [4.67, 17.35, 21.58], [7.42, 13.75, 23.27], [11.16, 9.27, 23.21], [10.45, 11.72, 23.26], [4.09, 15.73, 23.33], [8.08, 11.39, 23.45], [11.33, 16.03, 23.4], [8.95, 16.34, 23.45], [5.71, 11.24, 23.64], [5.01, 13.55, 23.62], [8.82, 9.18, 23.8], [8.42, 14.81, 25.04], [12.1, 17.62, 24.93], [2.45, 10.07, 25.17], [10.64, 14.46, 24.98], [11.24, 12.29, 25.41], [4.55, 17.06, 25.13], [3.72, 12.67, 25.21], [8.61, 12.33, 25.87], [6.33, 15.65, 25.97], [4.62, 10.41, 25.6], [8.12, 16.31, 46.49], [6.1, 17.6, 45.57], [7.12, 1.16, 45.4], [9.67, 17.16, 44.6], [0.77, 0.58, 43.96], [7.37, 18.06, 43.52], [8.16, 1.56, 43.1], [10.72, 17.55, 42.26], [1.96, 1.0, 41.81], [9.58, 2.29, 41.05], [5.37, 0.46, 39.84], [10.68, 17.46, 39.05], [2.05, 1.11, 38.65], [7.25, 18.1, 37.73], [8.28, 1.65, 37.3], [9.51, 17.05, 36.87], [0.84, 0.61, 36.45], [6.03, 17.6, 35.53], [7.11, 1.23, 35.12], [12.42, 18.24, 34.34], [8.21, 16.41, 33.15], [6.22, 17.68, 32.54], [7.05, 1.07, 31.9], [9.59, 16.99, 31.05], [0.76, 0.73, 30.76], [7.26, 18.15, 30.25], [8.18, 1.54, 29.68], [10.71, 17.53, 28.76], [2.18, 1.19, 28.81], [9.66, 2.3, 27.7], [9.41, 12.65, 46.49], [7.39, 13.94, 45.57], [11.65, 15.82, 45.4], [10.96, 13.5, 44.6], [5.3, 15.23, 43.96], [8.66, 14.4, 43.52], [2.98, 16.22, 43.1], [12.02, 13.89, 42.26], [6.49, 15.66, 41.81], [4.4, 16.94, 41.05], [9.91, 15.11, 39.84], [11.97, 13.8, 39.05], [6.59, 15.76, 38.65], [8.54, 14.43, 37.73], [3.1, 16.3, 37.3], [10.8, 13.38, 36.87], [5.37, 15.26, 36.45], [7.33, 13.93, 35.53], [11.64, 15.88, 35.12], [4.0, 14.58, 34.34], [9.51, 12.75, 33.15], [7.31, 13.84, 32.01], [11.66, 15.76, 31.87], [10.89, 13.44, 31.06], [5.25, 15.0, 30.37], [8.75, 14.54, 30.12], [2.87, 15.98, 29.54], [12.0, 13.66, 28.69], [6.48, 15.57, 28.0], [4.48, 17.17, 27.99], [10.71, 8.98, 46.49], [8.69, 10.27, 45.57], [3.24, 12.15, 45.4], [2.54, 9.83, 44.6], [6.6, 11.57, 43.96], [9.96, 10.73, 43.52], [4.28, 12.55, 43.1], [3.6, 10.22, 42.26], [7.78, 11.99, 41.81], [5.69, 13.28, 41.05], [11.2, 11.45, 39.84], [3.55, 10.14, 39.05], [7.88, 12.1, 38.65], [9.84, 10.77, 37.73], [4.4, 12.64, 37.3], [2.38, 9.72, 36.87], [6.67, 11.6, 36.45], [8.62, 10.27, 35.53], [3.23, 12.22, 35.12], [5.3, 10.91, 34.34], [10.8, 9.08, 33.15], [8.64, 10.45, 32.36], [3.16, 12.12, 31.92], [2.5, 9.82, 31.09], [6.75, 11.66, 30.7], [9.96, 10.68, 30.18], [4.47, 12.59, 29.73], [3.71, 10.27, 28.77], [8.11, 12.06, 27.78], [5.85, 13.07, 27.46], [2.29, 5.32, 46.49], [9.98, 6.61, 45.57], [4.53, 8.49, 45.4], [3.84, 6.17, 44.6], [7.89, 7.9, 43.96], [1.54, 7.07, 43.52], [5.57, 8.89, 43.1], [4.9, 6.56, 42.26], [9.08, 8.33, 41.81], [6.99, 9.62, 41.05], [2.78, 7.78, 39.84], [4.85, 6.47, 39.05], [9.18, 8.44, 38.65], [1.42, 7.11, 37.73], [5.69, 8.98, 37.3], [3.68, 6.06, 36.87], [7.96, 7.94, 36.45], [9.92, 6.61, 35.53], [4.52, 8.56, 35.12], [6.59, 7.25, 34.34], [2.38, 5.42, 33.15], [10.04, 6.76, 32.59], [4.46, 8.48, 31.9], [3.79, 6.15, 31.15], [7.73, 8.01, 30.72], [1.36, 7.08, 30.26], [5.59, 8.82, 29.58], [4.68, 6.54, 28.79], [9.27, 8.38, 28.91], [7.15, 9.73, 27.54], [3.59, 1.66, 46.49], [1.57, 2.95, 45.57], [5.83, 4.83, 45.4], [5.13, 2.51, 44.6], [9.19, 4.24, 43.96], [2.83, 3.41, 43.52], [6.87, 5.23, 43.1], [6.19, 2.9, 42.26], [10.37, 4.67, 41.81], [8.28, 5.95, 41.05], [4.08, 4.12, 39.84], [6.15, 2.81, 39.05], [0.76, 4.77, 38.65], [2.71, 3.44, 37.73], [6.99, 5.31, 37.3], [4.97, 2.39, 36.87], [9.26, 4.27, 36.45], [1.5, 2.94, 35.53], [5.82, 4.89, 35.12], [7.89, 3.59, 34.34], [3.68, 1.76, 33.15], [1.49, 2.94, 32.28], [5.72, 4.69, 31.86], [5.03, 2.3, 31.03], [9.03, 4.13, 30.57], [2.74, 3.49, 30.19], [6.62, 5.05, 29.54], [6.02, 2.73, 28.69], [10.16, 4.66, 28.47], [8.14, 6.01, 27.85]], "largest_force_eV_per_A": 0.055}, "run_times": ["structure search with the learned potential PET-MAD and D3 (350 atoms): 803 s on 16 vCPUs (AMD EPYC).", "r²SCAN+rVV10 potentials and edges of a bulk crystal in our DFT code, 2 runs (20 to 40 atoms): 7 to 12 s each on 16 vCPUs (AMD EPYC, Intel Xeon).", "HSE06 band edges of a bulk crystal in our DFT code (40 atoms): 119 s on 60 vCPUs (AMD EPYC).", "HSE06 band edges of a bulk crystal in our DFT code (20 atoms): 15 s on 16 vCPUs (AMD EPYC).", "r²SCAN+rVV10 relaxation of a slab in our DFT code, 3 runs (350 atoms): 1,498 to 3,856 s each on 60 vCPUs (Intel Xeon).", "r²SCAN+rVV10 single point of a slab in our DFT code, 2 runs (350 atoms): 534 to 661 s each on 60 vCPUs (Intel Xeon).", "r²SCAN+rVV10 relaxation of a slab in our DFT code, 3 runs (150 to 200 atoms): 248 to 774 s each on 16 vCPUs (AMD EPYC, Intel Xeon).", "r²SCAN+rVV10 single point of a slab in our DFT code, 3 runs (150 to 200 atoms): 159 to 225 s each on 16 vCPUs (Intel Xeon)."]}